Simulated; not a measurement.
{"series": "On oxides, B(CH₃)₃ converts the oxide: a metal atom leaves with CH₃ ligands, and the rest of the reagent stays", "what_changes": "the surface", "about": "These values are gathered from the members' own records, and the series may have further members that aren't given here. A pair of members is compared in the methods that have both. The methods disagree on it if two put it in opposite orders, each by more than any stated margin, and it's otherwise too close to tell if one is within that margin. Signs are counted likewise. A percentage is null where the mean size is within the margin. Agreement between methods doesn't show that they're right.", "quantities": [{"quantity": "the energy of the conversion, in eV", "methods_and_checks": ["A model of a step in thermal atomic layer etching. Materials and reagents are varied systematically, so this pair needn't be a known or workable etch. Each value is the energy of its equation's right side less the left, so a large positive one is a very unfavourable step. What isn't in square brackets is a gas. Each gas is the one written molecule, though some would condense or form dimers, as those of Al and Ga do strongly. A conversion counts from the free reagent and the bare surface, so it includes the binding of all that stays. The merely adsorbed reagent may lie far lower, so a negative value doesn't show that the oxide is etched. Plane-wave PAW DFT, with no zero-point terms. Learned potentials proposed the structures, r²SCAN+rVV10 converged them, and any other method is a single point on those. RPBE has no dispersion term, so can put a state that dispersion binds, as it does a large adsorbed molecule, far too high. This sort of step hasn't been checked against measurements on surfaces. With two or more ligands on the atom, one search alone can miss a far lower form. "], "members": [{"member": "amorphous SiO₂ with 1.4 free OH per nm²", "note": "[surface] + 2 B(CH₃)₃ → [converted surface, 2 CH₃] + Si(CH₃)₄. In the converted surface, 1 of the surface's own O has changed site. That state's energy includes this, on which the methods can differ much. By a learned potential, the surface with 2 B in place of its Si atom, and 2 CH₃ adsorbed is metastable by about 0.5 eV. The reacting Si is in a strained three-membered ring, so it's probably more reactive than most of a silica surface. The whole face can rebuild to a lower form. Its own record lists a doubt.", "r²SCAN+rVV10": -2.38, "HSE06-D3(BJ)": -2.5, "rev-vdW-DF2": -2.31, "RPBE": -1.74, "ωB97M-V": -2.36}, {"member": "bare CaO(100)", "note": "[surface] + B(CH₃)₃ → [converted surface, 1 CH₃] + Ca(CH₃)₂.", "r²SCAN+rVV10": 4.68, "HSE06-D3(BJ)": 4.67, "rev-vdW-DF2": 4.43, "RPBE": 4.0, "ωB97M-V": 4.67}, {"member": "bare MgO(100)", "note": "[surface] + B(CH₃)₃ → [converted surface, 1 CH₃] + Mg(CH₃)₂.", "r²SCAN+rVV10": 4.38, "HSE06-D3(BJ)": 4.4, "rev-vdW-DF2": 4.03, "RPBE": 3.95, "ωB97M-V": 4.2}, {"member": "bare NiO(100)", "note": "[surface] + B(CH₃)₃ → [converted surface, 1 CH₃] + Ni(CH₃)₂. In r²SCAN+rVV10 another spin of Ni(CH₃)₂ lies within 0.3 eV, which the other methods didn't calculate and may prefer. The Ni ion's spin changes, on which methods differ much. HSE06-D3(BJ) is less sure here.", "r²SCAN+rVV10": 2.49, "HSE06-D3(BJ)": 2.81, "rev-vdW-DF2": 1.03, "RPBE": 1.17, "ωB97M-V": 2.87}, {"member": "bare bixbyite In₂O₃(111)", "note": "[surface] + B(CH₃)₃ → [converted surface] + In(CH₃)₃.", "r²SCAN+rVV10": 1.91, "HSE06-D3(BJ)": 1.74, "rev-vdW-DF2": 1.56, "RPBE": 1.29}, {"member": "bare bixbyite Y₂O₃(111)", "note": "[surface] + B(CH₃)₃ → [converted surface] + Y(CH₃)₃. In the converted surface, 2 of the surface's own O have changed site. That state's energy includes this, on which the methods can differ much.", "r²SCAN+rVV10": 6.21, "HSE06-D3(BJ)": 6.32, "rev-vdW-DF2": 6.0, "RPBE": 5.47, "ωB97M-V": 6.35}, {"member": "bare hexagonal La₂O₃(0001)", "note": "[surface] + B(CH₃)₃ → [converted surface] + La(CH₃)₃.", "r²SCAN+rVV10": 5.57, "HSE06-D3(BJ)": 5.63, "rev-vdW-DF2": 5.45, "RPBE": 4.61, "ωB97M-V": 5.89}, {"member": "bare monoclinic HfO₂(-111)", "note": "[surface] + 2 B(CH₃)₃ → [converted surface, 2 CH₃] + Hf(CH₃)₄. In the converted surface, 2 of the surface's own O have changed site. That state's energy includes this, on which the methods can differ much.", "r²SCAN+rVV10": 3.52, "HSE06-D3(BJ)": 3.43, "rev-vdW-DF2": 3.48, "RPBE": 3.49, "ωB97M-V": 3.65}, {"member": "bare monoclinic ZrO₂(-111)", "note": "[surface] + 2 B(CH₃)₃ → [converted surface, 2 CH₃] + Zr(CH₃)₄. In the converted surface, 1 of the surface's own O has changed site. That state's energy includes this, on which the methods can differ much.", "r²SCAN+rVV10": 3.59, "HSE06-D3(BJ)": 3.54, "rev-vdW-DF2": 3.78, "RPBE": 4.45, "ωB97M-V": 3.48}, {"member": "bare rutile SnO₂(110)", "note": "[surface] + 2 B(CH₃)₃ → [converted surface, 2 CH₃] + Sn(CH₃)₄. By a learned potential, the surface with 2 B in place of its Sn atom, and 2 CH₃ adsorbed is metastable by about 0.9 eV. Its own record lists a doubt.", "r²SCAN+rVV10": -3.25, "HSE06-D3(BJ)": -3.51, "rev-vdW-DF2": -3.42, "RPBE": -2.4, "ωB97M-V": -3.76}, {"member": "bare rutile TiO₂(110)", "note": "[surface] + 2 B(CH₃)₃ → [converted surface, 2 CH₃] + Ti(CH₃)₄. By a learned potential, the surface with 2 B in place of its Ti atom, and 2 CH₃ adsorbed is metastable by about 0.9 eV. Its own record lists a doubt.", "r²SCAN+rVV10": 2.69, "HSE06-D3(BJ)": 2.67, "rev-vdW-DF2": 2.68, "RPBE": 2.94, "ωB97M-V": 2.43}, {"member": "bare wurtzite ZnO(10-10)", "note": "[surface] + B(CH₃)₃ → [converted surface, 1 CH₃] + Zn(CH₃)₂.", "r²SCAN+rVV10": -0.72, "HSE06-D3(BJ)": -0.75, "rev-vdW-DF2": -1.11, "RPBE": -1.32, "ωB97M-V": -0.97}, {"member": "bare α-Al₂O₃(0001)", "note": "[surface] + B(CH₃)₃ → [converted surface] + Al(CH₃)₃.", "r²SCAN+rVV10": 0.93, "HSE06-D3(BJ)": 1.02, "rev-vdW-DF2": 0.68, "RPBE": 0.37, "ωB97M-V": 0.84}, {"member": "bare β-Ga₂O₃(010)", "note": "[surface] + B(CH₃)₃ → [converted surface] + Ga(CH₃)₃. The whole face can rebuild to a lower form.", "r²SCAN+rVV10": -0.87, "HSE06-D3(BJ)": -0.91, "rev-vdW-DF2": -1.07, "RPBE": -1.33, "ωB97M-V": -1.07}], "agreement": {"margin": 0.03, "all methods but RPBE": {"on_each_member's_sign": {"agree": 14, "disagree": 0}, "on_each_pair's_order": {"agree": 87, "disagree": 4}}, "all methods": {"on_each_member's_sign": {"agree": 14, "disagree": 0}, "on_each_pair's_order": {"agree": 85, "disagree": 6}}, "HSE06-D3(BJ) against r²SCAN+rVV10": {"on_each_member's_sign": {"agree": 14, "disagree": 0}, "on_each_pair's_order": {"agree": 90, "disagree": 1}, "mean_difference": -0.0136, "mean_absolute_difference_as_percent_of_the_mean_size": 3.2, "mean_absolute_difference_in_changes_between_members_as_percent_of_their_mean_size": 4.5}, "rev-vdW-DF2 against r²SCAN+rVV10": {"on_each_member's_sign": {"agree": 14, "disagree": 0}, "on_each_pair's_order": {"agree": 89, "disagree": 2}, "mean_difference": -0.253, "mean_absolute_difference_as_percent_of_the_mean_size": 9.4, "mean_absolute_difference_in_changes_between_members_as_percent_of_their_mean_size": 10.4}, "ωB97M-V against r²SCAN+rVV10": {"on_each_member's_sign": {"agree": 13, "disagree": 0}, "on_each_pair's_order": {"agree": 76, "disagree": 2}, "mean_difference": -0.0477, "mean_absolute_difference_as_percent_of_the_mean_size": 6.3, "mean_absolute_difference_in_changes_between_members_as_percent_of_their_mean_size": 8.0}, "RPBE against r²SCAN+rVV10": {"on_each_member's_sign": {"agree": 14, "disagree": 0}, "on_each_pair's_order": {"agree": 87, "disagree": 3, "too_close_to_tell": 1}, "mean_difference": -0.271, "mean_absolute_difference_as_percent_of_the_mean_size": 20.8, "mean_absolute_difference_in_changes_between_members_as_percent_of_their_mean_size": 22.5}}}]}